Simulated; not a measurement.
{"series": "Guests on Ta's site in Ta2O5 (C2/c)", "what_changes": "the guest", "about": "These values are gathered from the members' own records, and the series may have further members that aren't given here. A pair of members is compared in the methods that have both. The methods disagree on it if two put it in opposite orders, each by more than any stated margin, and it's otherwise too close to tell if one is within that margin. Signs are counted likewise. A percentage is null where the mean size is within the margin. Agreement between methods doesn't show that they're right.", "quantities": [{"quantity": "the donor level, at which it stops being positive, in eV below the conduction-band bottom", "methods_and_checks": ["Each member is one guest atom in a supercell at one k-point, corrected for the cell's size, and usually by a larger cell in r²SCAN, which in narrow gaps has four. With VASP its structures were searched for in PBEsol and relaxed in r²SCAN, with rVV10 where that is named. The hybrids HSE06 and DD-RSH-CAM, in our DFT code, start mainly from those and from each other's, and r²SCAN's levels are set against HSE06's band edges, so the three aren't independent. Spin–orbit coupling is left out. Where an element has several sites, members may be on different ones. A value that isn't settled is left out, and the members' own records have further doubts. On 104 measured levels r²SCAN was 14% of the gap off on average, which passed our mark. It missed on 3d metals on a site and in Ge. On 105 measured levels HSE06 was 13% of the gap off on average, which passed our mark. It missed on 3d metals on a site, on interstitials and in Ge. On 98 measured levels DD-RSH-CAM was 16% of the gap off on average, which passed our mark. It missed on 3d metals on a site, on interstitials, in Ge, on single acceptors, on interstitial hydrogen and on 3d metals. The tests of the method as it's run here weren't blind: the calculation, and our rules for which values count, were refined after results on those cases had been seen, though nothing was fitted to them. In earlier blind tests against measurement, all three passed our mark on hydrogen and missed it on single donors, and r²SCAN passed it on 3d metals and missed it on single acceptors. A level in the gap is never negative, so the tally of signs says nothing here."], "members": [{"member": "Li", "r²SCAN": 3.34, "HSE06": 3.27, "DD-RSH-CAM": 3.46}, {"member": "Be", "note": "It is (+2/0) in DD-RSH-CAM.", "r²SCAN": 3.15, "HSE06": 3.13, "DD-RSH-CAM": 3.52}, {"member": "Na", "note": "It isn't settled in r²SCAN and HSE06. In HSE06 a state came from a start with a further trapped hole, which r²SCAN wasn't given. It was also given starting structures that our other runs suggested, which other members may have lacked.", "DD-RSH-CAM": 3.9}, {"member": "Mg", "r²SCAN": 3.47, "HSE06": 3.38, "DD-RSH-CAM": 3.81}, {"member": "Al", "note": "None is counted, though there may be one, in each method. In DD-RSH-CAM a state came from a start with a further trapped hole, which r²SCAN wasn't given."}, {"member": "Si", "note": "It is (+3/−1) in each method.", "r²SCAN": 3.32, "HSE06": 3.1, "DD-RSH-CAM": 3.18}, {"member": "P", "note": "None is counted, though there may be one, in r²SCAN. It isn't settled in HSE06 and DD-RSH-CAM."}, {"member": "K", "note": "It is (+1/−1) in each method. It has no larger supercell.", "r²SCAN": 3.18, "HSE06": 3.08, "DD-RSH-CAM": 3.33}, {"member": "Ca", "note": "None is counted, though there may be one, in each method."}, {"member": "Sc", "note": "None is counted, though there may be one, in each method."}, {"member": "Ti", "note": "It is (+1/−1) in each method.", "r²SCAN": 3.79, "HSE06": 3.65, "DD-RSH-CAM": 3.88}, {"member": "V", "note": "It is (+2/0) in each method.", "r²SCAN": 3.8, "HSE06": 3.62, "DD-RSH-CAM": 3.83}, {"member": "Cr", "note": "It is (+1/−1) in DD-RSH-CAM. In DD-RSH-CAM a state came from a start with a further trapped hole, which r²SCAN wasn't given.", "r²SCAN": 3.15, "HSE06": 3.72, "DD-RSH-CAM": 3.94}, {"member": "Mn", "r²SCAN": 3.92, "HSE06": 3.9, "DD-RSH-CAM": 3.94}, {"member": "Fe", "note": "It is (+1/−1) in HSE06 and DD-RSH-CAM. It has no larger supercell.", "r²SCAN": 3.83, "HSE06": 3.87, "DD-RSH-CAM": 4.1}, {"member": "Co", "note": "It is (+2/−1) in HSE06 and DD-RSH-CAM. At a charge of −4 the larger supercell gave no usable energy for its lowest state.", "r²SCAN": 3.72, "HSE06": 3.48, "DD-RSH-CAM": 3.79}, {"member": "Cu", "note": "It is (+1/−2) in r²SCAN.", "r²SCAN": 3.31, "HSE06": 3.35, "DD-RSH-CAM": 3.57}, {"member": "Zn", "note": "It is (+1/−3) in r²SCAN and HSE06. It is (+1/−2) in DD-RSH-CAM. It has no larger supercell.", "r²SCAN": 3.28, "HSE06": 3.12, "DD-RSH-CAM": 3.35}, {"member": "Ga", "note": "None is counted, though there may be one, in each method."}, {"member": "Ge", "note": "It isn't settled in HSE06 and DD-RSH-CAM. HSE06 isn't given the part of the larger supercell's change that it has already gained. In DD-RSH-CAM a state came from a start with a further trapped hole, which r²SCAN wasn't given.", "r²SCAN": 4.19}, {"member": "As", "note": "It rests on a trapped carrier's orbital in r²SCAN.", "r²SCAN": 3.9, "HSE06": 3.89, "DD-RSH-CAM": 3.84}, {"member": "Sr", "note": "It was also given starting structures that our other runs suggested, which other members may have lacked.", "r²SCAN": 3.59, "HSE06": 3.37, "DD-RSH-CAM": 3.65}, {"member": "Y", "note": "None is counted, though there may be one, in each method."}, {"member": "Zr", "note": "It is (+1/−1) in HSE06. It rests on a trapped carrier's orbital in r²SCAN.", "r²SCAN": 3.94, "HSE06": 3.81, "DD-RSH-CAM": 4.09}, {"member": "Nb", "note": "None is counted, though there may be one, in r²SCAN. It isn't settled in HSE06 and DD-RSH-CAM."}, {"member": "Mo", "note": "It has no larger supercell.", "r²SCAN": 1.7, "HSE06": 1.89, "DD-RSH-CAM": 2.42}, {"member": "Ru", "r²SCAN": 3.39, "HSE06": 3.65, "DD-RSH-CAM": 3.99}, {"member": "Rh", "note": "It isn't settled in HSE06. It has no larger supercell.", "r²SCAN": 3.43, "DD-RSH-CAM": 3.89}, {"member": "Pd", "note": "It is (+3/0) in HSE06.", "r²SCAN": 3.85, "HSE06": 3.89, "DD-RSH-CAM": 3.99}, {"member": "Ag", "note": "It is (+3/0) in r²SCAN. It is (+3/−2) in HSE06. It is (+2/−2) in DD-RSH-CAM.", "r²SCAN": 3.64, "HSE06": 3.4, "DD-RSH-CAM": 3.58}, {"member": "Cd", "note": "It is (+1/−2) in r²SCAN and DD-RSH-CAM. It is (+1/−3) in HSE06. It rests on a trapped carrier's orbital in r²SCAN.", "r²SCAN": 3.31, "HSE06": 3.18, "DD-RSH-CAM": 3.49}, {"member": "In", "note": "None is counted, though there may be one, in each method. In DD-RSH-CAM a state came from a start with a further trapped hole, which r²SCAN wasn't given."}, {"member": "Sn", "note": "It rests on an O–O bond that is hardly bound to the guest, if at all, in r²SCAN. None is counted, though there may be one, in DD-RSH-CAM. In DD-RSH-CAM a state came from a start with a further trapped hole, which r²SCAN wasn't given.", "r²SCAN": 4.45, "HSE06": 4.15}, {"member": "Sb", "note": "It rests on a trapped carrier's orbital in r²SCAN.", "r²SCAN": 3.92, "HSE06": 4.13, "DD-RSH-CAM": 4.14}, {"member": "La", "note": "It is (+2/0) in each method.", "r²SCAN": 3.59, "HSE06": 3.49, "DD-RSH-CAM": 3.75}, {"member": "Ce", "note": "It is (+1/−1) in each method.", "r²SCAN": 3.84, "HSE06": 3.73, "DD-RSH-CAM": 3.97}, {"member": "Gd", "note": "None is counted, though there may be one, in each method. Its 4f electrons are held in the core."}, {"member": "Er", "note": "None is counted, though there may be one, in each method. Its 4f electrons are held in the core."}, {"member": "Hf", "note": "It is (+1/−1) in HSE06. It isn't settled in r²SCAN.", "HSE06": 3.85, "DD-RSH-CAM": 4.19}, {"member": "W", "r²SCAN": 1.11, "HSE06": 1.08, "DD-RSH-CAM": 1.5}, {"member": "Re", "r²SCAN": 1.94, "HSE06": 1.95, "DD-RSH-CAM": 2.47}, {"member": "Ir", "r²SCAN": 2.91, "HSE06": 3.13, "DD-RSH-CAM": 3.59}, {"member": "Pt", "note": "It is (+2/0) in HSE06. It has no larger supercell.", "r²SCAN": 3.57, "HSE06": 3.93, "DD-RSH-CAM": 3.91}, {"member": "Au", "note": "It was also given starting structures that our other runs suggested, which other members may have lacked.", "r²SCAN": 3.76, "HSE06": 3.79, "DD-RSH-CAM": 3.78}, {"member": "Pb", "note": "None is counted, though there may be one, in DD-RSH-CAM. It isn't settled in r²SCAN. In DD-RSH-CAM a state came from a start with a further trapped hole, which r²SCAN wasn't given.", "HSE06": 4.09}, {"member": "Bi", "note": "It rests on a trapped carrier's orbital in r²SCAN.", "r²SCAN": 4.07, "HSE06": 4.14, "DD-RSH-CAM": 4.16}], "agreement": {"margin": 0.05, "all methods": {"on_each_member's_sign": {"agree": 33, "disagree": 0}, "on_each_pair's_order": {"agree": 379, "disagree": 63, "too_close_to_tell": 83}}, "HSE06 against r²SCAN": {"on_each_member's_sign": {"agree": 31, "disagree": 0}, "on_each_pair's_order": {"agree": 370, "disagree": 29, "too_close_to_tell": 66}, "mean_difference": -0.0152, "mean_absolute_difference_as_percent_of_the_mean_size": 4.3, "mean_absolute_difference_in_changes_between_members_as_percent_of_their_mean_size": 30.6}, "DD-RSH-CAM against r²SCAN": {"on_each_member's_sign": {"agree": 31, "disagree": 0}, "on_each_pair's_order": {"agree": 338, "disagree": 51, "too_close_to_tell": 76}, "mean_difference": 0.232, "mean_absolute_difference_as_percent_of_the_mean_size": 7.4, "mean_absolute_difference_in_changes_between_members_as_percent_of_their_mean_size": 41.2}}}, {"quantity": "the acceptor level, at which it turns negative, in eV above the valence-band top", "methods_and_checks": ["Each member is one guest atom in a supercell at one k-point, corrected for the cell's size, and usually by a larger cell in r²SCAN, which in narrow gaps has four. With VASP its structures were searched for in PBEsol and relaxed in r²SCAN, with rVV10 where that is named. The hybrids HSE06 and DD-RSH-CAM, in our DFT code, start mainly from those and from each other's, and r²SCAN's levels are set against HSE06's band edges, so the three aren't independent. Spin–orbit coupling is left out. Where an element has several sites, members may be on different ones. A value that isn't settled is left out, and the members' own records have further doubts. On 104 measured levels r²SCAN was 14% of the gap off on average, which passed our mark. It missed on 3d metals on a site and in Ge. On 105 measured levels HSE06 was 13% of the gap off on average, which passed our mark. It missed on 3d metals on a site, on interstitials and in Ge. On 98 measured levels DD-RSH-CAM was 16% of the gap off on average, which passed our mark. It missed on 3d metals on a site, on interstitials, in Ge, on single acceptors, on interstitial hydrogen and on 3d metals. The tests of the method as it's run here weren't blind: the calculation, and our rules for which values count, were refined after results on those cases had been seen, though nothing was fitted to them. In earlier blind tests against measurement, all three passed our mark on hydrogen and missed it on single donors, and r²SCAN passed it on 3d metals and missed it on single acceptors. A level in the gap is never negative, so the tally of signs says nothing here."], "members": [{"member": "Li", "r²SCAN": 1.65, "HSE06": 1.8, "DD-RSH-CAM": 2.34}, {"member": "Na", "note": "It is (0/−4) in each method. In HSE06 a state came from a start with a further trapped hole, which r²SCAN wasn't given. It was also given starting structures that our other runs suggested, which other members may have lacked.", "r²SCAN": 1.81, "HSE06": 1.97, "DD-RSH-CAM": 2.69}, {"member": "Al", "note": "In DD-RSH-CAM a state came from a start with a further trapped hole, which r²SCAN wasn't given.", "r²SCAN": 0.9, "HSE06": 1.18, "DD-RSH-CAM": 1.8}, {"member": "Si", "note": "It is (+3/−1) in each method.", "r²SCAN": 1.42, "HSE06": 1.65, "DD-RSH-CAM": 2.47}, {"member": "P", "note": "It is (0/−2) in each method.", "r²SCAN": 4.18, "HSE06": 4.31, "DD-RSH-CAM": 5.08}, {"member": "K", "note": "It is (+1/−1) in each method. It has no larger supercell.", "r²SCAN": 1.56, "HSE06": 1.67, "DD-RSH-CAM": 2.31}, {"member": "Sc", "note": "It is (0/−2) in HSE06.", "r²SCAN": 0.93, "HSE06": 1.16, "DD-RSH-CAM": 1.64}, {"member": "Ti", "note": "It is (+1/−1) in each method.", "r²SCAN": 0.95, "HSE06": 1.1, "DD-RSH-CAM": 1.76}, {"member": "V", "r²SCAN": 2.75, "HSE06": 2.3, "DD-RSH-CAM": 2.26}, {"member": "Cr", "note": "It is (+1/−1) in DD-RSH-CAM. In DD-RSH-CAM a state came from a start with a further trapped hole, which r²SCAN wasn't given.", "r²SCAN": 2.04, "HSE06": 1.6, "DD-RSH-CAM": 1.7}, {"member": "Mn", "r²SCAN": 1.22, "HSE06": 1.18, "DD-RSH-CAM": 2.08}, {"member": "Fe", "note": "It is (+1/−1) in HSE06 and DD-RSH-CAM. It has no larger supercell.", "r²SCAN": 1.62, "HSE06": 0.88, "DD-RSH-CAM": 1.54}, {"member": "Co", "note": "It is (+2/−1) in HSE06 and DD-RSH-CAM. At a charge of −4 the larger supercell gave no usable energy for its lowest state.", "r²SCAN": 1.49, "HSE06": 1.27, "DD-RSH-CAM": 1.86}, {"member": "Cu", "note": "It is (+1/−2) in r²SCAN. It is (0/−2) in HSE06. It is (0/−3) in DD-RSH-CAM.", "r²SCAN": 1.43, "HSE06": 1.7, "DD-RSH-CAM": 2.38}, {"member": "Zn", "note": "It is (+1/−3) in r²SCAN and HSE06. It is (+1/−2) in DD-RSH-CAM. It has no larger supercell.", "r²SCAN": 1.46, "HSE06": 1.63, "DD-RSH-CAM": 2.29}, {"member": "Ga", "r²SCAN": 0.85, "HSE06": 1.15, "DD-RSH-CAM": 1.58}, {"member": "Ge", "note": "It isn't settled in HSE06 and DD-RSH-CAM. HSE06 isn't given the part of the larger supercell's change that it has already gained. In DD-RSH-CAM a state came from a start with a further trapped hole, which r²SCAN wasn't given.", "r²SCAN": 1.04}, {"member": "As", "note": "It is (0/−2) in each method.", "r²SCAN": 3.03, "HSE06": 3.01, "DD-RSH-CAM": 3.64}, {"member": "Sr", "note": "It was also given starting structures that our other runs suggested, which other members may have lacked.", "r²SCAN": 1.4, "HSE06": 1.46, "DD-RSH-CAM": 2.18}, {"member": "Y", "note": "It isn't settled in r²SCAN.", "HSE06": 1.14, "DD-RSH-CAM": 1.59}, {"member": "Zr", "note": "It is (+1/−1) in HSE06. It rests on a trapped carrier's orbital in r²SCAN.", "r²SCAN": 0.82, "HSE06": 0.94, "DD-RSH-CAM": 1.67}, {"member": "Nb", "r²SCAN": 4.29, "HSE06": 4.32, "DD-RSH-CAM": 4.83}, {"member": "Mo", "note": "It has no larger supercell.", "r²SCAN": 3.5, "HSE06": 3.41, "DD-RSH-CAM": 3.82}, {"member": "Ru", "r²SCAN": 2.6, "HSE06": 2.33, "DD-RSH-CAM": 2.79}, {"member": "Rh", "note": "It isn't settled in HSE06. It has no larger supercell.", "r²SCAN": 1.86, "DD-RSH-CAM": 2.07}, {"member": "Pd", "r²SCAN": 1.31, "HSE06": 1.27, "DD-RSH-CAM": 2.15}, {"member": "Ag", "note": "It is (+3/−2) in HSE06. It is (+2/−2) in DD-RSH-CAM.", "r²SCAN": 1.3, "HSE06": 1.35, "DD-RSH-CAM": 2.07}, {"member": "Cd", "note": "It is (+1/−2) in r²SCAN and DD-RSH-CAM. It is (+1/−3) in HSE06. It rests on a trapped carrier's orbital in r²SCAN.", "r²SCAN": 1.43, "HSE06": 1.57, "DD-RSH-CAM": 2.15}, {"member": "In", "note": "It isn't settled in r²SCAN. In DD-RSH-CAM a state came from a start with a further trapped hole, which r²SCAN wasn't given.", "HSE06": 0.92, "DD-RSH-CAM": 1.49}, {"member": "Sn", "note": "In DD-RSH-CAM a state came from a start with a further trapped hole, which r²SCAN wasn't given.", "r²SCAN": 0.93, "HSE06": 0.92, "DD-RSH-CAM": 1.81}, {"member": "Sb", "note": "It is (0/−2) in each method.", "r²SCAN": 3.81, "HSE06": 3.81, "DD-RSH-CAM": 4.49}, {"member": "La", "note": "It is (0/−2) in each method.", "r²SCAN": 1.59, "HSE06": 1.69, "DD-RSH-CAM": 2.32}, {"member": "Ce", "note": "It is (+1/−1) in each method.", "r²SCAN": 0.9, "HSE06": 1.02, "DD-RSH-CAM": 1.67}, {"member": "Gd", "note": "It is (0/−2) in HSE06. It isn't settled in r²SCAN. Its 4f electrons are held in the core.", "HSE06": 1.19, "DD-RSH-CAM": 1.64}, {"member": "Er", "note": "It is (0/−2) in HSE06. It isn't settled in r²SCAN. Its 4f electrons are held in the core.", "HSE06": 1.15, "DD-RSH-CAM": 1.59}, {"member": "Hf", "note": "It is (+1/−1) in HSE06. It rests on a trapped carrier's orbital in r²SCAN.", "r²SCAN": 0.87, "HSE06": 0.9, "DD-RSH-CAM": 1.69}, {"member": "W", "r²SCAN": 4.03, "HSE06": 4.14, "DD-RSH-CAM": 4.65}, {"member": "Re", "r²SCAN": 3.04, "HSE06": 3.03, "DD-RSH-CAM": 3.38}, {"member": "Ir", "r²SCAN": 2.32, "HSE06": 2.23, "DD-RSH-CAM": 2.78}, {"member": "Pt", "note": "It has no larger supercell.", "r²SCAN": 1.52, "HSE06": 1.42, "DD-RSH-CAM": 2.23}, {"member": "Au", "note": "It was also given starting structures that our other runs suggested, which other members may have lacked.", "r²SCAN": 2.14, "HSE06": 2.05, "DD-RSH-CAM": 2.42}, {"member": "Pb", "note": "It rests on a trapped carrier's orbital in r²SCAN. In DD-RSH-CAM a state came from a start with a further trapped hole, which r²SCAN wasn't given.", "r²SCAN": 0.96, "HSE06": 0.94, "DD-RSH-CAM": 1.83}, {"member": "Bi", "note": "It is (0/−2) in each method.", "r²SCAN": 2.34, "HSE06": 2.42, "DD-RSH-CAM": 3.06}], "agreement": {"margin": 0.05, "all methods": {"on_each_member's_sign": {"agree": 42, "disagree": 0}, "on_each_pair's_order": {"agree": 662, "disagree": 103, "too_close_to_tell": 92}}, "HSE06 against DD-RSH-CAM": {"on_each_member's_sign": {"agree": 41, "disagree": 0}, "on_each_pair's_order": {"agree": 686, "disagree": 46, "too_close_to_tell": 88}, "mean_difference": -0.599, "mean_absolute_difference_as_percent_of_the_mean_size": 24.7, "mean_absolute_difference_in_changes_between_members_as_percent_of_their_mean_size": 21.7}, "r²SCAN against DD-RSH-CAM": {"on_each_member's_sign": {"agree": 38, "disagree": 0}, "on_each_pair's_order": {"agree": 561, "disagree": 75, "too_close_to_tell": 67}, "mean_difference": -0.611, "mean_absolute_difference_as_percent_of_the_mean_size": 26.2, "mean_absolute_difference_in_changes_between_members_as_percent_of_their_mean_size": 35.8}}}, {"quantity": "formation energy from the elements at 0 K, with the Fermi level in mid-gap, in eV", "methods_and_checks": ["The guest comes from its element at 0 K, and any atom that it replaces returns to its own, so no compound limits their chemical potentials. The Fermi level is in the middle of HSE06's gap, and each method has its own lowest charge there. The elements have r²SCAN's structures and magnetic orders in each method, but for weak moments and moves worth under 0.05 eV, and any change that r²SCAN found in a larger supercell is added in each. Unless it's noted otherwise, the r²SCAN and rev-vdW-DF2 values are VASP's, shifted by our DFT code's difference from it on single points in r²SCAN. The HSE06 value comes from the same code and supercells as its levels, with no dispersion forces. The rev-vdW-DF2 value comes from single points in VASP on r²SCAN's structures and spins, at each charge within 0.5 eV of the lowest in r²SCAN. HSE06's and rev-vdW-DF2's formation energies haven't been checked against measurements."], "members": [{"member": "Li", "r²SCAN": 8.27, "rev-vdW-DF2": 7.71}, {"member": "Be", "note": "HSE06's value rests on elemental Ta, and a hybrid is poorly suited to a metal with partly filled d bands.", "r²SCAN": 5.96, "HSE06": 6.01, "rev-vdW-DF2": 5.51}, {"member": "B", "note": "HSE06's value rests on elemental Ta, and a hybrid is poorly suited to a metal with partly filled d bands.", "r²SCAN": 5.3, "HSE06": 5.17, "rev-vdW-DF2": 4.94}, {"member": "C", "note": "HSE06's value rests on elemental Ta, and a hybrid is poorly suited to a metal with partly filled d bands.", "r²SCAN": 8.19, "HSE06": 7.82, "rev-vdW-DF2": 7.67}, {"member": "Na", "note": "In HSE06 a state came from a start with a further trapped hole, which r²SCAN wasn't given. It was also given starting structures that our other runs suggested, which other members may have lacked.", "r²SCAN": 8.93, "rev-vdW-DF2": 8.55}, {"member": "Mg", "r²SCAN": 4.81, "rev-vdW-DF2": 4.45}, {"member": "Al", "note": "HSE06's value rests on elemental Ta, and a hybrid is poorly suited to a metal with partly filled d bands. In DD-RSH-CAM a state came from a start with a further trapped hole, which r²SCAN wasn't given.", "r²SCAN": 2.82, "HSE06": 2.92, "rev-vdW-DF2": 2.51}, {"member": "Si", "note": "HSE06's value rests on elemental Ta, and a hybrid is poorly suited to a metal with partly filled d bands.", "r²SCAN": 3.32, "HSE06": 3.33, "rev-vdW-DF2": 2.94}, {"member": "P", "note": "HSE06's value rests on elemental Ta, and a hybrid is poorly suited to a metal with partly filled d bands.", "r²SCAN": 4.1, "HSE06": 3.73, "rev-vdW-DF2": 4.19}, {"member": "Ca", "note": "HSE06's value rests on elemental Ta, and a hybrid is poorly suited to a metal with partly filled d bands.", "r²SCAN": 4.4, "HSE06": 4.68, "rev-vdW-DF2": 4.0}, {"member": "Sc", "note": "HSE06's value rests on elemental Sc and Ta, and a hybrid is poorly suited to a metal with partly filled d bands.", "r²SCAN": 1.0, "HSE06": 0.91, "rev-vdW-DF2": 0.83}, {"member": "Ti", "note": "HSE06's value rests on elemental Ta and Ti, and a hybrid is poorly suited to a metal with partly filled d bands.", "r²SCAN": 0.82, "HSE06": 0.79, "rev-vdW-DF2": 0.69}, {"member": "V", "note": "The charge in mid-gap is 0 in r²SCAN, −1 in HSE06, 0 in rev-vdW-DF2. HSE06's value rests on elemental Ta and V, and a hybrid is poorly suited to a metal with partly filled d bands.", "r²SCAN": 2.66, "HSE06": 2.65, "rev-vdW-DF2": 2.38}, {"member": "Mn", "note": "HSE06's value rests on elemental Mn and Ta, and a hybrid is poorly suited to a magnetic metal.", "r²SCAN": 5.26, "HSE06": 5.62, "rev-vdW-DF2": 5.19}, {"member": "Fe", "note": "HSE06's value rests on elemental Fe and Ta, and a hybrid is poorly suited to a magnetic metal. It has no larger supercell.", "r²SCAN": 6.74, "HSE06": 6.13, "rev-vdW-DF2": 6.99}, {"member": "Co", "note": "HSE06's value rests on elemental Co and Ta, and a hybrid is poorly suited to a magnetic metal. At a charge of −4 the larger supercell gave no usable energy for its lowest state.", "r²SCAN": 8.31, "HSE06": 7.66, "rev-vdW-DF2": 8.61}, {"member": "Cu", "note": "HSE06's value rests on elemental Ta, and a hybrid is poorly suited to a metal with partly filled d bands.", "r²SCAN": 10.13, "HSE06": 9.92, "rev-vdW-DF2": 9.97}, {"member": "Zn", "note": "HSE06's value rests on elemental Ta, and a hybrid is poorly suited to a metal with partly filled d bands. It has no larger supercell.", "r²SCAN": 7.71, "HSE06": 7.82, "rev-vdW-DF2": 7.43}, {"member": "Ga", "note": "HSE06's value rests on elemental Ta, and a hybrid is poorly suited to a metal with partly filled d bands.", "r²SCAN": 5.82, "HSE06": 5.9, "rev-vdW-DF2": 5.58}, {"member": "Ge", "note": "HSE06's value rests on elemental Ta, and a hybrid is poorly suited to a metal with partly filled d bands. HSE06 isn't given the part of the larger supercell's change that it has already gained. In DD-RSH-CAM a state came from a start with a further trapped hole, which r²SCAN wasn't given.", "r²SCAN": 5.92, "HSE06": 5.9, "rev-vdW-DF2": 5.59}, {"member": "As", "note": "HSE06's value rests on elemental Ta, and a hybrid is poorly suited to a metal with partly filled d bands.", "r²SCAN": 7.31, "HSE06": 7.17, "rev-vdW-DF2": 6.88}, {"member": "Sr", "note": "HSE06's value rests on elemental Ta, and a hybrid is poorly suited to a metal with partly filled d bands. It was also given starting structures that our other runs suggested, which other members may have lacked.", "r²SCAN": 5.41, "HSE06": 5.65, "rev-vdW-DF2": 5.02}, {"member": "Y", "note": "HSE06's value rests on elemental Ta and Y, and a hybrid is poorly suited to a metal with partly filled d bands.", "r²SCAN": 1.15, "HSE06": 1.19, "rev-vdW-DF2": 1.02}, {"member": "Zr", "note": "HSE06's value rests on elemental Ta and Zr, and a hybrid is poorly suited to a metal with partly filled d bands.", "r²SCAN": -0.28, "HSE06": -0.3, "rev-vdW-DF2": -0.28}, {"member": "Nb", "note": "HSE06's value rests on elemental Nb and Ta, and a hybrid is poorly suited to a metal with partly filled d bands.", "r²SCAN": 0.72, "HSE06": 0.71, "rev-vdW-DF2": 0.65}, {"member": "Mo", "note": "HSE06's value rests on elemental Mo and Ta, and a hybrid is poorly suited to a metal with partly filled d bands. It has no larger supercell.", "r²SCAN": 3.27, "HSE06": 3.5, "rev-vdW-DF2": 2.97}, {"member": "Ru", "note": "The charge in mid-gap is 0 in r²SCAN, −1 in HSE06, 0 in rev-vdW-DF2. HSE06's value rests on elemental Ru and Ta, and a hybrid is poorly suited to a metal with partly filled d bands.", "r²SCAN": 7.75, "HSE06": 7.75, "rev-vdW-DF2": 7.63}, {"member": "Rh", "note": "It has no larger supercell.", "r²SCAN": 8.77, "rev-vdW-DF2": 8.51}, {"member": "Pd", "note": "HSE06's value rests on elemental Pd and Ta, and a hybrid is poorly suited to a metal with partly filled d bands.", "r²SCAN": 10.19, "HSE06": 10.31, "rev-vdW-DF2": 9.69}, {"member": "Ag", "note": "HSE06's value rests on elemental Ta, and a hybrid is poorly suited to a metal with partly filled d bands.", "r²SCAN": 11.9, "HSE06": 12.19, "rev-vdW-DF2": 11.5}, {"member": "Cd", "note": "HSE06's value rests on elemental Ta, and a hybrid is poorly suited to a metal with partly filled d bands.", "r²SCAN": 8.78, "HSE06": 9.07, "rev-vdW-DF2": 8.57}, {"member": "In", "note": "HSE06's value rests on elemental Ta, and a hybrid is poorly suited to a metal with partly filled d bands. In DD-RSH-CAM a state came from a start with a further trapped hole, which r²SCAN wasn't given.", "r²SCAN": 6.28, "HSE06": 6.56, "rev-vdW-DF2": 6.28}, {"member": "Sn", "note": "HSE06's value rests on elemental Ta, and a hybrid is poorly suited to a metal with partly filled d bands. In DD-RSH-CAM a state came from a start with a further trapped hole, which r²SCAN wasn't given.", "r²SCAN": 5.41, "HSE06": 5.52, "rev-vdW-DF2": 5.25}, {"member": "Sb", "note": "HSE06's value rests on elemental Ta, and a hybrid is poorly suited to a metal with partly filled d bands.", "r²SCAN": 5.72, "HSE06": 5.75, "rev-vdW-DF2": 5.67}, {"member": "La", "note": "HSE06's value rests on elemental La and Ta, and a hybrid is poorly suited to a metal with partly filled d bands.", "r²SCAN": 2.29, "HSE06": 2.36, "rev-vdW-DF2": 2.15}, {"member": "Ce", "note": "HSE06's value rests on elemental Ce and Ta, and a hybrid is poorly suited to a metal with partly filled d bands.", "r²SCAN": 0.69, "HSE06": 0.17, "rev-vdW-DF2": 0.68}, {"member": "Gd", "note": "HSE06's value rests on elemental Ta, and a hybrid is poorly suited to a metal with partly filled d bands. The shift of VASP's values is 0.34 eV upwards. The 4f electrons of Gd are held in the core, in the metal too, which may move all these values alike by some tenths of an eV. Its 4f electrons are held in the core.", "r²SCAN": 1.64, "HSE06": 1.74, "rev-vdW-DF2": 1.59}, {"member": "Er", "note": "HSE06's value rests on elemental Ta, and a hybrid is poorly suited to a metal with partly filled d bands. The shift of VASP's values is 0.46 eV upwards. The 4f electrons of Er are held in the core, in the metal too, which may move all these values alike by some tenths of an eV. Its 4f electrons are held in the core.", "r²SCAN": 1.27, "HSE06": 1.38, "rev-vdW-DF2": 1.24}, {"member": "Hf", "note": "HSE06's value rests on elemental Hf and Ta, and a hybrid is poorly suited to a metal with partly filled d bands. The shift of VASP's values is 0.34 eV upwards.", "r²SCAN": -0.51, "HSE06": -0.47, "rev-vdW-DF2": -0.44}, {"member": "W", "note": "HSE06's value rests on elemental Ta and W, and a hybrid is poorly suited to a metal with partly filled d bands. The shift of VASP's values is 0.29 eV downwards.", "r²SCAN": 2.22, "HSE06": 2.39, "rev-vdW-DF2": 1.99}, {"member": "Re", "note": "HSE06's value rests on elemental Re and Ta, and a hybrid is poorly suited to a metal with partly filled d bands. The shift of VASP's values is 0.55 eV downwards.", "r²SCAN": 5.03, "HSE06": 5.31, "rev-vdW-DF2": 4.61}, {"member": "Ir", "note": "HSE06's value rests on elemental Ir and Ta, and a hybrid is poorly suited to a metal with partly filled d bands.", "r²SCAN": 9.02, "HSE06": 8.86, "rev-vdW-DF2": 8.68}, {"member": "Pt", "note": "HSE06's value rests on elemental Pt and Ta, and a hybrid is poorly suited to a metal with partly filled d bands. It has no larger supercell.", "r²SCAN": 9.45, "HSE06": 9.36, "rev-vdW-DF2": 9.02}, {"member": "Au", "note": "It was also given starting structures that our other runs suggested, which other members may have lacked.", "r²SCAN": 12.22, "rev-vdW-DF2": 11.68}, {"member": "Pb", "note": "HSE06's value rests on elemental Ta, and a hybrid is poorly suited to a metal with partly filled d bands. In DD-RSH-CAM a state came from a start with a further trapped hole, which r²SCAN wasn't given.", "r²SCAN": 8.34, "HSE06": 8.54, "rev-vdW-DF2": 8.08}, {"member": "Bi", "note": "The charge in mid-gap is −2 in r²SCAN, 0 in HSE06, −2 in rev-vdW-DF2. HSE06's value rests on elemental Ta, and a hybrid is poorly suited to a metal with partly filled d bands.", "r²SCAN": 8.44, "HSE06": 8.53, "rev-vdW-DF2": 7.88}], "agreement": {"margin": 0.1, "all methods": {"on_each_member's_sign": {"agree": 46, "disagree": 0}, "on_each_pair's_order": {"agree": 991, "disagree": 13, "too_close_to_tell": 31}}, "rev-vdW-DF2 against r²SCAN": {"on_each_member's_sign": {"agree": 46, "disagree": 0}, "on_each_pair's_order": {"agree": 999, "disagree": 5, "too_close_to_tell": 31}, "mean_difference": -0.233, "mean_absolute_difference_as_percent_of_the_mean_size": 4.8, "mean_absolute_difference_in_changes_between_members_as_percent_of_their_mean_size": 6.0}, "HSE06 against r²SCAN": {"on_each_member's_sign": {"agree": 41, "disagree": 0}, "on_each_pair's_order": {"agree": 796, "disagree": 5, "too_close_to_tell": 19}, "mean_difference": 0.0061, "mean_absolute_difference_as_percent_of_the_mean_size": 3.4, "mean_absolute_difference_in_changes_between_members_as_percent_of_their_mean_size": 6.8}}}, {"quantity": "its charge with the Fermi level in mid-gap", "methods_and_checks": ["Each member is one guest atom in a supercell at one k-point, corrected for the cell's size, and usually by a larger cell in r²SCAN, which in narrow gaps has four. With VASP its structures were searched for in PBEsol and relaxed in r²SCAN, with rVV10 where that is named. The hybrids HSE06 and DD-RSH-CAM, in our DFT code, start mainly from those and from each other's, and r²SCAN's levels are set against HSE06's band edges, so the three aren't independent. Spin–orbit coupling is left out. Where an element has several sites, members may be on different ones. A value that isn't settled is left out, and the members' own records have further doubts. On 104 measured levels r²SCAN was 14% of the gap off on average, which passed our mark. It missed on 3d metals on a site and in Ge. On 105 measured levels HSE06 was 13% of the gap off on average, which passed our mark. It missed on 3d metals on a site, on interstitials and in Ge. On 98 measured levels DD-RSH-CAM was 16% of the gap off on average, which passed our mark. It missed on 3d metals on a site, on interstitials, in Ge, on single acceptors, on interstitial hydrogen and on 3d metals. The tests of the method as it's run here weren't blind: the calculation, and our rules for which values count, were refined after results on those cases had been seen, though nothing was fitted to them. In earlier blind tests against measurement, all three passed our mark on hydrogen and missed it on single donors, and r²SCAN passed it on 3d metals and missed it on single acceptors. In the tallies, a charge of 0 or two equal charges count as too close to tell."], "members": [{"member": "Li", "r²SCAN": -4.0}, {"member": "Be", "r²SCAN": -3.0, "HSE06": -3.0}, {"member": "B", "r²SCAN": -2.0, "HSE06": -2.0}, {"member": "C", "r²SCAN": -1.0, "HSE06": -1.0}, {"member": "Na", "note": "In HSE06 a state came from a start with a further trapped hole, which r²SCAN wasn't given. It was also given starting structures that our other runs suggested, which other members may have lacked.", "r²SCAN": -4.0}, {"member": "Mg", "r²SCAN": -3.0}, {"member": "Al", "note": "In DD-RSH-CAM a state came from a start with a further trapped hole, which r²SCAN wasn't given.", "r²SCAN": -2.0, "HSE06": -2.0, "DD-RSH-CAM": -2.0}, {"member": "Si", "r²SCAN": -1.0, "HSE06": -1.0, "DD-RSH-CAM": -1.0}, {"member": "P", "r²SCAN": 0.0, "HSE06": 0.0}, {"member": "Ca", "r²SCAN": -3.0, "HSE06": -3.0, "DD-RSH-CAM": -3.0}, {"member": "Sc", "r²SCAN": -2.0, "HSE06": -2.0, "DD-RSH-CAM": -2.0}, {"member": "Ti", "r²SCAN": -1.0, "HSE06": -1.0, "DD-RSH-CAM": -1.0}, {"member": "V", "r²SCAN": 0.0, "HSE06": -1.0, "DD-RSH-CAM": -1.0}, {"member": "Mn", "r²SCAN": -1.0, "HSE06": -1.0, "DD-RSH-CAM": -2.0}, {"member": "Fe", "note": "It has no larger supercell.", "r²SCAN": -2.0, "HSE06": -2.0, "DD-RSH-CAM": -2.0}, {"member": "Co", "note": "At a charge of −4 the larger supercell gave no usable energy for its lowest state.", "r²SCAN": -2.0, "HSE06": -2.0, "DD-RSH-CAM": -2.0}, {"member": "Cu", "r²SCAN": -3.0, "HSE06": -3.0, "DD-RSH-CAM": -3.0}, {"member": "Zn", "note": "It has no larger supercell.", "r²SCAN": -3.0, "HSE06": -3.0, "DD-RSH-CAM": -3.0}, {"member": "Ga", "r²SCAN": -2.0, "HSE06": -2.0, "DD-RSH-CAM": -2.0}, {"member": "Ge", "note": "HSE06 isn't given the part of the larger supercell's change that it has already gained. In DD-RSH-CAM a state came from a start with a further trapped hole, which r²SCAN wasn't given.", "r²SCAN": -1.0, "HSE06": -1.0}, {"member": "As", "r²SCAN": 0.0, "HSE06": 0.0, "DD-RSH-CAM": 0.0}, {"member": "Sr", "note": "It was also given starting structures that our other runs suggested, which other members may have lacked.", "r²SCAN": -3.0, "HSE06": -3.0, "DD-RSH-CAM": -3.0}, {"member": "Y", "r²SCAN": -2.0, "HSE06": -2.0, "DD-RSH-CAM": -2.0}, {"member": "Zr", "r²SCAN": -1.0, "HSE06": -1.0, "DD-RSH-CAM": -1.0}, {"member": "Nb", "r²SCAN": 0.0, "HSE06": 0.0, "DD-RSH-CAM": 0.0}, {"member": "Mo", "note": "It has no larger supercell.", "r²SCAN": 1.0, "HSE06": 1.0, "DD-RSH-CAM": 1.0}, {"member": "Ru", "r²SCAN": 0.0, "HSE06": -1.0, "DD-RSH-CAM": -1.0}, {"member": "Rh", "note": "It has no larger supercell.", "r²SCAN": -2.0, "DD-RSH-CAM": -2.0}, {"member": "Pd", "r²SCAN": -1.0, "HSE06": -1.0, "DD-RSH-CAM": -1.0}, {"member": "Ag", "r²SCAN": -3.0, "HSE06": -3.0, "DD-RSH-CAM": -3.0}, {"member": "Cd", "r²SCAN": -3.0, "HSE06": -3.0, "DD-RSH-CAM": -3.0}, {"member": "In", "note": "In DD-RSH-CAM a state came from a start with a further trapped hole, which r²SCAN wasn't given.", "r²SCAN": -2.0, "HSE06": -2.0, "DD-RSH-CAM": -2.0}, {"member": "Sn", "note": "In DD-RSH-CAM a state came from a start with a further trapped hole, which r²SCAN wasn't given.", "r²SCAN": -1.0, "HSE06": -1.0, "DD-RSH-CAM": -1.0}, {"member": "Sb", "r²SCAN": 0.0, "HSE06": 0.0, "DD-RSH-CAM": 0.0}, {"member": "La", "r²SCAN": -2.0, "HSE06": -2.0, "DD-RSH-CAM": -2.0}, {"member": "Ce", "r²SCAN": -1.0, "HSE06": -1.0, "DD-RSH-CAM": -1.0}, {"member": "Gd", "note": "Its 4f electrons are held in the core.", "r²SCAN": -2.0, "HSE06": -2.0, "DD-RSH-CAM": -2.0}, {"member": "Er", "note": "Its 4f electrons are held in the core.", "r²SCAN": -2.0, "HSE06": -2.0, "DD-RSH-CAM": -2.0}, {"member": "Hf", "r²SCAN": -1.0, "HSE06": -1.0, "DD-RSH-CAM": -1.0}, {"member": "W", "r²SCAN": 1.0, "HSE06": 1.0, "DD-RSH-CAM": 1.0}, {"member": "Re", "r²SCAN": 2.0, "HSE06": 2.0, "DD-RSH-CAM": 2.0}, {"member": "Ir", "r²SCAN": -1.0, "HSE06": -1.0, "DD-RSH-CAM": -1.0}, {"member": "Pt", "note": "It has no larger supercell.", "r²SCAN": -1.0, "HSE06": -1.0, "DD-RSH-CAM": -1.0}, {"member": "Au", "note": "It was also given starting structures that our other runs suggested, which other members may have lacked.", "r²SCAN": -2.0}, {"member": "Pb", "note": "In DD-RSH-CAM a state came from a start with a further trapped hole, which r²SCAN wasn't given.", "r²SCAN": -1.0, "HSE06": -1.0, "DD-RSH-CAM": -1.0}, {"member": "Bi", "r²SCAN": -2.0, "HSE06": 0.0, "DD-RSH-CAM": 0.0}], "agreement": {"all methods": {"on_each_member's_sign": {"agree": 35, "disagree": 0, "too_close_to_tell": 7}, "on_each_pair's_order": {"agree": 608, "disagree": 15, "too_close_to_tell": 233}}, "HSE06 against r²SCAN": {"on_each_member's_sign": {"agree": 34, "disagree": 0, "too_close_to_tell": 7}, "on_each_pair's_order": {"agree": 594, "disagree": 15, "too_close_to_tell": 211}, "mean_difference": 0.0, "mean_absolute_difference_as_percent_of_the_mean_size": 6.5, "mean_absolute_difference_in_changes_between_members_as_percent_of_their_mean_size": 14.4}, "DD-RSH-CAM against r²SCAN": {"on_each_member's_sign": {"agree": 31, "disagree": 0, "too_close_to_tell": 6}, "on_each_pair's_order": {"agree": 472, "disagree": 13, "too_close_to_tell": 181}, "mean_difference": -0.027, "mean_absolute_difference_as_percent_of_the_mean_size": 8.8, "mean_absolute_difference_in_changes_between_members_as_percent_of_their_mean_size": 19.4}}}, {"quantity": "the distance from the guest to its nearest atom at that charge, in Å", "methods_and_checks": ["It is VASP's, in the first supercell, after a search in PBEsol, and wasn't checked against measurement. Each functional relaxes from the last one's structure, and stops once it's predicted to gain under 8 meV more (16 in r²SCAN, after its first step), so distances may be a few hundredths of an Å off its own minimum, or still the last one's."], "members": [{"member": "Li", "r²SCAN": 1.92}, {"member": "Be", "r²SCAN": 1.53}, {"member": "B", "r²SCAN": 1.35}, {"member": "C", "r²SCAN": 1.25}, {"member": "Na", "note": "In HSE06 a state came from a start with a further trapped hole, which r²SCAN wasn't given. It was also given starting structures that our other runs suggested, which other members may have lacked.", "r²SCAN": 2.12}, {"member": "Mg", "r²SCAN": 1.96}, {"member": "Al", "note": "In DD-RSH-CAM a state came from a start with a further trapped hole, which r²SCAN wasn't given.", "r²SCAN": 1.84}, {"member": "Si", "r²SCAN": 1.74}, {"member": "P", "r²SCAN": 1.5}, {"member": "Ca", "r²SCAN": 2.15}, {"member": "Sc", "r²SCAN": 1.96}, {"member": "Ti", "r²SCAN": 1.79}, {"member": "V", "r²SCAN": 1.67}, {"member": "Mn", "r²SCAN": 1.79}, {"member": "Fe", "note": "It has no larger supercell.", "r²SCAN": 1.86}, {"member": "Co", "note": "At a charge of −4 the larger supercell gave no usable energy for its lowest state.", "r²SCAN": 1.76}, {"member": "Cu", "r²SCAN": 1.9}, {"member": "Zn", "note": "It has no larger supercell.", "r²SCAN": 1.95}, {"member": "Ga", "r²SCAN": 1.9}, {"member": "Ge", "note": "HSE06 isn't given the part of the larger supercell's change that it has already gained. In DD-RSH-CAM a state came from a start with a further trapped hole, which r²SCAN wasn't given.", "r²SCAN": 1.83}, {"member": "As", "r²SCAN": 1.77}, {"member": "Sr", "note": "It was also given starting structures that our other runs suggested, which other members may have lacked.", "r²SCAN": 2.25}, {"member": "Y", "r²SCAN": 2.1}, {"member": "Zr", "r²SCAN": 1.95}, {"member": "Nb", "r²SCAN": 1.82}, {"member": "Mo", "note": "It has no larger supercell.", "r²SCAN": 1.74}, {"member": "Ru", "r²SCAN": 1.83}, {"member": "Rh", "note": "It has no larger supercell.", "r²SCAN": 1.95}, {"member": "Pd", "r²SCAN": 1.94}, {"member": "Ag", "r²SCAN": 2.05}, {"member": "Cd", "r²SCAN": 2.13}, {"member": "In", "note": "In DD-RSH-CAM a state came from a start with a further trapped hole, which r²SCAN wasn't given.", "r²SCAN": 2.04}, {"member": "Sn", "note": "In DD-RSH-CAM a state came from a start with a further trapped hole, which r²SCAN wasn't given.", "r²SCAN": 1.97}, {"member": "Sb", "r²SCAN": 1.91}, {"member": "La", "r²SCAN": 2.2}, {"member": "Ce", "r²SCAN": 2.06}, {"member": "Gd", "note": "Its 4f electrons are held in the core.", "r²SCAN": 2.12}, {"member": "Er", "note": "Its 4f electrons are held in the core.", "r²SCAN": 2.08}, {"member": "Hf", "r²SCAN": 1.94}, {"member": "W", "r²SCAN": 1.77}, {"member": "Re", "r²SCAN": 1.75}, {"member": "Ir", "r²SCAN": 1.93}, {"member": "Pt", "note": "It has no larger supercell.", "r²SCAN": 1.96}, {"member": "Au", "note": "It was also given starting structures that our other runs suggested, which other members may have lacked.", "r²SCAN": 1.97}, {"member": "Pb", "note": "In DD-RSH-CAM a state came from a start with a further trapped hole, which r²SCAN wasn't given.", "r²SCAN": 2.05}, {"member": "Bi", "r²SCAN": 2.13}]}]}